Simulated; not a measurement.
{"material": "Fd-3m ZrW₂(100) on Pnma Sb₂S₃(100)", "family": "metals on semiconductors and insulators", "design": {"substrate": "Sb2S3", "film": "ZrW2", "fit": 1}, "method": "One abrupt interface between two stoichiometric slabs in vacuum, at 0 K, with the film strained to the substrate. Indices are on the axes of each space group's standard setting. Each crystal was relaxed beforehand in r²SCAN+rVV10 in VASP. The learned potential PET-MAD ranked its faces and endings, and with D3 chose the arrangement, and but for magnetic metals and some other magnets set the film's thinning and inner displacements and each slab's far face, which DFT holds as they are. r²SCAN+rVV10 in our DFT code (PAW, 480 eV, dipole correction) relaxed up to 6 Å on each side of the interface, and the same atoms of each slab alone, for up to three pairs of endings. The values are those of the pair with the highest work of separation less the cost of its two cuts, which is the potential's less what the bare slabs gain in DFT. Band edges are those of the unstrained bulk crystals in HSE06, plus any spin–orbit shift from r²SCAN in VASP, lined up by the atoms' potentials in each slab's middle, and followed to the interface along any field there.", "check_against_measurements": {"summary": "The barriers were compared with published measurements on 249 pairs, whatever face was measured and with a pair's two barriers related by its measured gap, and were 0.45 eV off for electrons and 0.53 for holes (root mean square), with the largest misses on wide gaps. Their differences between two substrates under one metal beat predicting none, though for electrons only narrowly without the gaps of over 5 eV, but those between two metals on one substrate didn't: they were 0.44 eV off against 0.38, though 70% of those measured at 0.2 eV or more had the right sign. The works were compared with those of 62 pairs, mostly from liquid drops on ceramics or glass and then raised by 28% (the median by which the solid metals' calculated surface energies exceed their liquids' measured surface tensions), and were 0.76 J/m² too high on average, most of all on nitrides, SiC and diamond, and their differences were worse than predicting none (1.04 against 0.54 J/m²). The dipole is unchecked. Where two metals' barriers were calculated to differ by 0.65 eV or more, the measured difference was typically a third of that, so a ranking of metals is the calculation's, and may not hold in real contacts. The 25 electron barriers that were calculated at 0.6 eV or less, with 1.5 eV or more for holes, were 0.5 eV too low on average. About a fifth of the library was added after this comparison: most of its magnets, ordered alloys and semimetals, every crystal of over 24 atoms, and those with Pr, Nd or a noble gas. Eleven electron barriers with those metals, seven of them Cr's, were then 0.77 eV off, or 0.43 without Cr on BN, which was 2.2 eV too low. Three more were stopped unfinished.", "properties": {"electron barrier": {"bar": "missed, with an error in a change of substrate of 0.63 eV, against a bar of 0.40 and 1.31 for predicting no change", "least_change_taken_as_resolved": "0.65 eV"}, "hole barrier": {"bar": "missed, with an error in a change of substrate of 0.80 eV, against a bar of 0.40 and 1.71 for predicting no change", "least_change_taken_as_resolved": "0.8 eV"}}, "failed": {"a barrier's change between two metals on one substrate": "an error of 0.44 eV, against a bar of 0.40 and 0.38 for predicting no change", "work of separation": "an error in a change of 1.04 J/m², against a bar of 0.45 and 0.54 for predicting no change"}}, "known_limit": "Against measurements of liquid metals on crystals with a gap, this method's works of separation did worse than predicting no change. They are those of ideal, clean faces, and can be many times the measured ones, above all on diamond, SiC and nitrides.", "warnings": ["Nothing tests how far the two crystals would react in time, or whether this interface could be grown. Other faces, endings or oxygen contents can give very different values."], "caution": "Some of these results are doubtful; see the notes after them.", "substrate": {"formula": "Sb2S3", "space_group": "Pnma", "lattice_lengths_A": [11.443, 3.839, 11.22], "face": "(100)", "cells_in_the_ending": 1, "outer_planes_before_relaxing": "S, SbS at 0.8 Å, SbS at 1.9 Å, SbS at 2.8 Å", "on_the_relaxed_bare_face": "each element's outermost atom lies at a depth of 0.0 Å for S and 0.7 Å for Sb", "hse06_gap_eV": 1.78, "r2scan_rvv10_gap_without_spin_orbit_coupling_eV": 1.47, "spin_orbit_coupling_included": true, "bare_ionisation_energy_eV": 5.78, "bare_electron_affinity_eV": 4.0}, "film": {"formula": "ZrW2", "space_group": "Fd-3m", "lattice_lengths_A": [7.607, 7.607, 7.607], "face": "(100)", "cells_in_the_ending": 1, "outer_planes_before_relaxing": "Zr, W₂ at 1.0 Å, Zr at 1.9 Å, W₂ at 2.9 Å", "on_the_relaxed_bare_face": "each element's outermost atom lies at a depth of 0.0 Å for Zr and 0.8 Å for W", "note": "The lattice lengths are the unstrained crystal's, and the bare levels the strained film's.", "bare_work_function_eV": 3.72}, "fit": "3 cells of ZrW₂(100) on 2 of Sb₂S₃(100), with [001] along [010], in 86.1 Å² and 143 atoms; the film is strained by +0.9% and −1.7% in the plane and +0.4% along its normal", "values": {"electron_barrier_eV": 0.79, "hole_barrier_eV": 1.0, "work_of_separation_J_per_m2": 3.51, "shortest_distance_across_A": 2.38, "interface_dipole_eV": -1.07}, "standard_errors": {}, "definitions": {"electron_barrier_eV": "The substrate's conduction edge less the Fermi level.", "hole_barrier_eV": "The Fermi level less the substrate's valence edge.", "work_of_separation_J_per_m2": "The energy to part the interface into two relaxed slabs, with the film still strained.", "shortest_distance_across_A": "The shortest distance between an atom of the substrate and one of the film.", "interface_dipole_eV": "How far joining raises the film's levels against the substrate's, from where a common vacuum level puts them."}, "search": ["the learned potential PET-MAD, with D3's dispersion, relaxed 32 placings of 2 pairs of endings, and has a work of separation of 3.46 J/m² for this one", "Sb₂S₃ ends, before relaxing and in one cell of its face, in S, SbS at 0.8 Å, SbS at 1.9 Å, SbS at 2.8 Å", "ZrW₂ ends, before relaxing and in one cell of its face, in Zr, W₂ at 1.0 Å, Zr at 1.9 Å, W₂ at 2.9 Å"], "other_endings": ["in the same DFT with ZrW₂ ending in W₂, Zr at 1.0 Å, W₂ at 1.9 Å, Zr at 2.9 Å, which ranks 0.46 J/m² behind: electron barrier 0.38 eV, hole barrier 1.40 eV, dipole −0.21 eV and work of separation 3.04 J/m², with a bare work function of 4.17 eV for ZrW₂ and W–S nearest across (its joined cell's furthest atom, of S, moved 2.94 Å; less sure, for a rearranged joined cell and the start of a reaction or of mixing)"], "bonding": "shortest distance across 2.38 Å (W–S, the film's atom first); contacts within 1.17 times their covalent radii and 0.7 Å of both atoms' shortest: W–S 9.3 per nm² at 2.38–2.60 Å, Zr–S 12.8 per nm² at 2.51–2.87 Å, W–Sb 4.6 per nm² at 2.64–2.79 Å, Zr–Sb 4.6 per nm² at 2.94–3.30 Å", "structure": {"cell_A": [[-7.678, 0.0, 0.0], [-3.839, -11.22, 0.0], [0.0, 0.0, 50.4]], "symbols": "S Sb S S Sb Sb S S Sb S S Sb S S Sb Sb S S Sb S S Sb S S Sb Sb S S Sb S S Sb S S Sb Sb S S Sb S S Sb S S Sb Sb S S Sb S S Sb S S Sb Sb S S Sb S S Sb S S Sb Sb S S Sb S S Sb S S Sb Sb S S Sb S W W Zr W W Zr W W Zr W W Zr W W Zr W W Zr W W Zr W W Zr W W Zr W W Zr W W Zr W W Zr W W Zr W W Zr W W Zr W W Zr W W Zr W W Zr W W Zr W W Zr W W Zr", "substrate_atoms": 80, "positions_from_the_learned_potential_A": [[-6.73, -9.14, 7.38], [-4.81, -10.79, 8.07], [-4.81, -6.27, 8.12], [-6.72, -1.45, 9.2], [-6.73, -7.39, 9.31], [-4.8, -3.62, 10.06], [-4.8, -9.91, 10.34], [-6.72, -4.97, 11.09], [-6.73, -0.42, 11.43], [-4.8, -2.2, 12.11], [-6.72, -7.75, 13.11], [-4.8, -6.0, 13.76], [-4.8, -10.54, 14.04], [-6.72, -4.24, 14.88], [-6.72, -9.27, 15.13], [-4.8, -1.95, 15.78], [-4.8, -6.98, 16.03], [-6.72, -0.68, 16.88], [-6.72, -5.22, 17.15], [-4.8, -3.47, 17.8], [-6.72, -9.08, 18.83], [-4.8, -10.83, 19.48], [-4.8, -6.29, 19.76], [-6.72, -1.37, 20.61], [-6.72, -7.56, 20.85], [-4.8, -3.66, 21.51], [-4.8, -9.85, 21.75], [-6.72, -4.93, 22.6], [-6.72, -0.39, 22.87], [-4.8, -2.14, 23.52], [-6.63, -7.72, 24.55], [-4.7, -6.17, 25.03], [-4.62, -10.43, 25.56], [-6.85, -3.67, 28.09], [-6.46, -9.05, 26.6], [-5.2, -1.36, 26.59], [-4.71, -7.2, 27.29], [-9.1, -9.67, 30.41], [-5.71, -6.17, 29.83], [-4.68, -1.49, 29.79], [-10.57, -9.14, 7.38], [-8.65, -10.79, 8.07], [-8.65, -6.27, 8.12], [-2.88, -1.45, 9.2], [-2.89, -7.39, 9.31], [-8.64, -3.62, 10.06], [-8.64, -9.91, 10.34], [-2.88, -4.97, 11.09], [-2.89, -0.42, 11.43], [-0.97, -2.2, 12.11], [-2.88, -7.75, 13.11], [-8.64, -6.0, 13.76], [-8.64, -10.54, 14.04], [-2.88, -4.24, 14.88], [-10.56, -9.27, 15.13], [-0.96, -1.95, 15.78], [-8.64, -6.98, 16.03], [-2.88, -0.68, 16.88], [-2.88, -5.22, 17.15], [-8.64, -3.47, 17.8], [-10.56, -9.08, 18.83], [-8.64, -10.83, 19.48], [-8.64, -6.29, 19.76], [-2.88, -1.37, 20.61], [-2.88, -7.56, 20.85], [-8.64, -3.66, 21.51], [-8.64, -9.85, 21.75], [-2.88, -4.93, 22.6], [-2.88, -0.39, 22.87], [-0.96, -2.14, 23.52], [-2.63, -7.48, 24.66], [-8.5, -5.18, 26.85], [-8.63, -10.43, 25.42], [-2.88, -3.98, 27.28], [-10.44, -8.95, 26.64], [-7.87, -1.28, 27.22], [-8.76, -7.11, 28.36], [-4.9, -9.54, 29.75], [-3.39, -4.6, 29.71], [-1.34, -2.16, 30.44], [-1.54, -0.66, 43.02], [-7.45, -9.92, 43.02], [-2.58, -3.42, 42.19], [-5.46, -9.96, 41.3], [-3.54, -0.62, 41.29], [-0.66, -1.55, 40.34], [-5.46, -8.09, 39.39], [-3.54, -2.48, 39.39], [-6.42, -10.9, 38.44], [-1.62, -2.48, 37.47], [-7.38, -0.61, 37.47], [-4.5, -1.55, 36.52], [-1.62, -0.61, 35.56], [-7.38, -9.97, 35.57], [-10.25, -10.89, 34.63], [-5.49, -9.98, 33.64], [-3.55, -0.63, 33.66], [-0.61, -1.49, 32.76], [-5.5, -8.12, 31.73], [-3.54, -2.58, 31.68], [-6.59, -11.04, 30.83], [-5.38, -4.4, 43.02], [-7.45, -2.44, 43.02], [-6.42, -7.16, 42.19], [-5.46, -2.48, 41.3], [-7.38, -4.36, 41.29], [-4.5, -5.29, 40.34], [-5.46, -0.61, 39.39], [-7.38, -6.22, 39.39], [-6.42, -3.42, 38.44], [-5.46, -6.22, 37.47], [-3.54, -4.35, 37.47], [-8.34, -5.29, 36.52], [-5.45, -4.35, 35.55], [-7.37, -2.48, 35.57], [-2.57, -3.42, 34.59], [-5.45, -2.49, 33.62], [-7.37, -4.32, 33.67], [-4.5, -5.3, 32.73], [-5.55, -0.55, 31.81], [-7.41, -6.21, 31.87], [-6.45, -3.36, 30.66], [-9.22, -8.14, 43.02], [-3.61, -6.18, 43.02], [-10.26, -10.9, 42.19], [-9.3, -6.22, 41.3], [-3.54, -8.1, 41.29], [-8.34, -9.03, 40.34], [-1.62, -4.35, 39.39], [-3.54, -9.96, 39.39], [-2.58, -7.16, 38.44], [-9.3, -9.96, 37.47], [-7.38, -8.09, 37.47], [-4.5, -9.03, 36.52], [-9.31, -8.1, 35.57], [-3.55, -6.22, 35.54], [-6.42, -7.16, 34.62], [-9.33, -6.24, 33.67], [-3.56, -8.11, 33.62], [-8.31, -9.02, 32.78], [-1.58, -4.35, 31.73], [-3.55, -9.98, 31.72], [-10.07, -7.18, 30.72]], "relaxed_positions_A": [[-6.73, -9.14, 7.38], [-4.81, -10.79, 8.07], [-4.81, -6.27, 8.12], [-6.72, -1.45, 9.2], [-6.73, -7.39, 9.31], [-4.8, -3.62, 10.06], [-4.8, -9.91, 10.34], [-6.72, -4.97, 11.09], [-6.73, -0.42, 11.43], [-4.8, -2.2, 12.11], [-6.72, -7.75, 13.11], [-4.8, -6.0, 13.76], [-4.8, -10.54, 14.04], [-6.72, -4.24, 14.88], [-6.72, -9.27, 15.13], [-4.8, -1.95, 15.78], [-4.8, -6.98, 16.03], [-6.72, -0.68, 16.88], [-6.72, -5.22, 17.15], [-4.8, -3.47, 17.8], [-6.72, -9.08, 18.83], [-4.8, -10.83, 19.48], [-4.8, -6.29, 19.76], [-6.72, -1.37, 20.61], [-6.72, -7.56, 20.85], [-4.8, -3.66, 21.51], [-4.8, -9.85, 21.75], [-6.72, -4.93, 22.6], [-6.72, -0.39, 22.87], [-4.8, -2.14, 23.52], [-6.68, -7.67, 24.59], [-4.76, -6.12, 25.15], [-4.66, -10.39, 25.52], [-6.87, -3.66, 28.13], [-6.52, -9.06, 26.6], [-5.25, -1.32, 26.53], [-4.81, -7.22, 27.36], [-9.03, -9.63, 30.48], [-5.64, -6.18, 29.91], [-4.67, -1.46, 29.81], [-10.57, -9.14, 7.38], [-8.65, -10.79, 8.07], [-8.65, -6.27, 8.12], [-2.88, -1.45, 9.2], [-2.89, -7.39, 9.31], [-8.64, -3.62, 10.06], [-8.64, -9.91, 10.34], [-2.88, -4.97, 11.09], [-2.89, -0.42, 11.43], [-0.97, -2.2, 12.11], [-2.88, -7.75, 13.11], [-8.64, -6.0, 13.76], [-8.64, -10.54, 14.04], [-2.88, -4.24, 14.88], [-10.56, -9.27, 15.13], [-0.96, -1.95, 15.78], [-8.64, -6.98, 16.03], [-2.88, -0.68, 16.88], [-2.88, -5.22, 17.15], [-8.64, -3.47, 17.8], [-10.56, -9.08, 18.83], [-8.64, -10.83, 19.48], [-8.64, -6.29, 19.76], [-2.88, -1.37, 20.61], [-2.88, -7.56, 20.85], [-8.64, -3.66, 21.51], [-8.64, -9.85, 21.75], [-2.88, -4.93, 22.6], [-2.88, -0.39, 22.87], [-0.96, -2.14, 23.52], [-2.69, -7.43, 24.72], [-8.51, -5.17, 26.87], [-8.72, -10.38, 25.34], [-2.88, -3.96, 27.29], [-10.49, -8.97, 26.66], [-7.9, -1.35, 27.1], [-8.78, -7.12, 28.37], [-4.86, -9.57, 29.78], [-3.36, -4.59, 29.74], [-1.26, -2.11, 30.5], [-1.49, -0.65, 43.06], [-7.4, -9.91, 43.06], [-2.53, -3.4, 42.23], [-5.41, -9.94, 41.34], [-3.49, -0.6, 41.34], [-0.61, -1.54, 40.38], [-5.41, -8.08, 39.43], [-3.49, -2.47, 39.44], [-6.37, -10.89, 38.48], [-1.57, -2.47, 37.51], [-7.33, -0.6, 37.51], [-4.45, -1.53, 36.56], [-1.58, -0.6, 35.62], [-7.33, -9.95, 35.61], [-10.21, -10.86, 34.66], [-5.44, -9.97, 33.67], [-3.52, -0.62, 33.68], [-0.58, -1.48, 32.84], [-5.44, -8.14, 31.75], [-3.51, -2.6, 31.7], [-6.57, -11.07, 30.86], [-5.33, -4.39, 43.06], [-7.4, -2.43, 43.06], [-6.37, -7.14, 42.23], [-5.41, -2.46, 41.34], [-7.33, -4.34, 41.34], [-4.45, -5.28, 40.38], [-5.41, -0.6, 39.43], [-7.33, -6.21, 39.44], [-6.37, -3.41, 38.48], [-5.41, -6.21, 37.51], [-3.49, -4.34, 37.51], [-8.29, -5.27, 36.56], [-5.4, -4.33, 35.59], [-7.33, -2.47, 35.61], [-2.52, -3.39, 34.62], [-5.4, -2.48, 33.66], [-7.31, -4.32, 33.69], [-4.44, -5.29, 32.79], [-5.5, -0.54, 31.85], [-7.36, -6.25, 31.91], [-6.44, -3.4, 30.73], [-9.17, -8.13, 43.06], [-3.56, -6.17, 43.06], [-10.21, -10.88, 42.23], [-9.25, -6.2, 41.34], [-3.49, -8.08, 41.34], [-8.29, -9.02, 40.38], [-1.57, -4.34, 39.43], [-3.49, -9.95, 39.44], [-2.53, -7.15, 38.48], [-9.25, -9.95, 37.51], [-7.33, -8.08, 37.51], [-4.45, -9.01, 36.56], [-9.26, -8.08, 35.61], [-3.5, -6.21, 35.59], [-6.36, -7.14, 34.66], [-9.28, -6.21, 33.7], [-3.51, -8.1, 33.67], [-8.25, -9.0, 32.84], [-1.54, -4.35, 31.77], [-3.5, -9.97, 31.74], [-10.01, -7.15, 30.77]], "largest_force_eV_per_A": 0.075}, "notes_on_the_results": {"warnings": ["The joined cell has rearranged, moving an atom of S in Sb₂S₃ by 3.5 Å, and another search could end elsewhere.", "The crystals have begun to react or mix, and the values include that. These atoms have lost at least half of their shortest bonds to their own crystal, and are bonded to the other: 3 S of Sb₂S₃ (from Sb to W), 2 Sb of Sb₂S₃ (from S to W) and 1 S of Sb₂S₃ (from Sb to Zr)."]}, "run_times": ["structure search with the learned potential PET-MAD and D3 (143 atoms): 509 s on 16 vCPUs (AMD EPYC).", "r²SCAN+rVV10 potentials and edges of a bulk crystal in our DFT code (20 atoms): 6 s on 16 vCPUs (AMD EPYC).", "HSE06 band edges of a bulk crystal in our DFT code (20 atoms): 18 s on 16 vCPUs (AMD EPYC).", "r²SCAN+rVV10 relaxation of a slab in our DFT code, 5 runs (63 to 143 atoms): 47 to 1,583 s each on 16 vCPUs (AMD EPYC, Intel Xeon).", "r²SCAN+rVV10 single point of a slab in our DFT code, 2 runs (143 atoms): 274 to 315 s each on 60 vCPUs (AMD EPYC).", "r²SCAN+rVV10 single point of a slab in our DFT code, 3 runs (63 to 80 atoms): 67 to 159 s each on 16 vCPUs (AMD EPYC)."]}